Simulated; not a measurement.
{"series": "Adsorption of OH on monoclinic HfO₂(-111)", "what_changes": "how the surface is ended", "about": "These values are gathered from the members' own records, and the series may have further members that aren't given here. A pair of members is compared in the methods that have both. The methods disagree on it if two put it in opposite orders, each by more than any stated margin, and it's otherwise too close to tell if one is within that margin. Signs are counted likewise. A percentage is null where the mean size is within the margin. Agreement between methods doesn't show that they're right.", "quantities": [{"quantity": "adsorption energy, in eV", "methods_and_checks": ["Plane-wave PAW DFT, with one adsorbate in a periodic slab's cell. A learned potential proposed the poses, r²SCAN+rVV10 relaxed the best, and the other functionals took its lowest structure, which they relaxed again on metals and left as it was elsewhere, so another form may be lower in them. Each value is for the lowest structure found in which the adsorbate stays whole, counted from the clean slab and the free adsorbate, and is negative for binding. A member that reacted in every start, or in effect in its lowest structure, is missing. Reactions weren't searched for and no barrier was calculated, so a member with no remark on a lower product may be only metastable too. Members can also differ in their cell, as each one's coverage shows, and unlike surfaces in their slab's thickness and in how fully they're ended."], "members": [{"member": "bare monoclinic HfO₂(-111)", "note": "0.8 per nm²; O bonded to the surface's Hf at 2.15 Å; its class is unchecked against measurements", "r²SCAN+rVV10": -2.02, "rev-vdW-DF2": -1.98, "RPBE-D3": -1.67, "HSE06-D3": -1.78, "ωB97M-V": -1.93}, {"member": "chlorinated monoclinic HfO₂(-111), with 2.3 terminal Cl and 6.9 bridging Cl per nm²", "note": "0.8 per nm²; O bonded to the surface's Hf at 2.11 Å, hydrogen-bonded, with 4 Hf–Cl bonds of the slab opened, reaching below the outermost atoms; its class is unchecked against measurements", "r²SCAN+rVV10": -2.03, "rev-vdW-DF2": -2.23, "RPBE-D3": -1.8, "HSE06-D3": -1.85, "ωB97M-V": -1.9}, {"member": "fluorinated monoclinic HfO₂(-111), with 18.3 F per nm²", "note": "0.8 per nm²; O bonded to the surface's Hf at 2.07 Å, with 3 Hf–O and 2 Hf–F bonds of the slab opened, reaching below the outermost atoms; counted from a metastable form of the clean slab; its class is unchecked against measurements", "r²SCAN+rVV10": -0.9, "rev-vdW-DF2": -1.2, "RPBE-D3": -1.17, "HSE06-D3": -0.7, "ωB97M-V": -0.61}, {"member": "hydroxylated monoclinic HfO₂(-111), with 2.3 terminal OH and 2.3 bridging OH per nm²", "note": "0.8 per nm²; O bonded to the surface's Hf at 2.21 Å; its class is unchecked against measurements", "r²SCAN+rVV10": -1.78, "rev-vdW-DF2": -1.81, "RPBE-D3": -1.4, "HSE06-D3": -1.4, "ωB97M-V": -1.47}, {"member": "hydroxylated monoclinic HfO₂(-111), with 2.3 terminal OH, 2.3 bridging OH and 2.3 H₂O per nm²", "note": "0.8 per nm²; O bonded to the surface's Hf at 2.14 Å, hydrogen-bonded; its class is unchecked against measurements", "r²SCAN+rVV10": -1.47, "rev-vdW-DF2": -1.54, "RPBE-D3": -1.25, "HSE06-D3": -1.19, "ωB97M-V": -1.05}], "agreement": {"margin": 0.05, "all methods": {"on_each_member's_sign": {"agree": 5, "disagree": 0}, "on_each_pair's_order": {"agree": 9, "disagree": 0, "too_close_to_tell": 1}}, "rev-vdW-DF2 against r²SCAN+rVV10": {"on_each_member's_sign": {"agree": 5, "disagree": 0}, "on_each_pair's_order": {"agree": 9, "disagree": 0, "too_close_to_tell": 1}, "mean_difference": -0.112, "mean_absolute_difference_as_percent_of_the_mean_size": 7.8, "mean_absolute_difference_in_changes_between_members_as_percent_of_their_mean_size": 30.2}, "RPBE-D3 against r²SCAN+rVV10": {"on_each_member's_sign": {"agree": 5, "disagree": 0}, "on_each_pair's_order": {"agree": 9, "disagree": 0, "too_close_to_tell": 1}, "mean_difference": 0.182, "mean_absolute_difference_as_percent_of_the_mean_size": 17.7, "mean_absolute_difference_in_changes_between_members_as_percent_of_their_mean_size": 50.9}, "HSE06-D3 against r²SCAN+rVV10": {"on_each_member's_sign": {"agree": 5, "disagree": 0}, "on_each_pair's_order": {"agree": 9, "disagree": 0, "too_close_to_tell": 1}, "mean_difference": 0.256, "mean_absolute_difference_as_percent_of_the_mean_size": 15.6, "mean_absolute_difference_in_changes_between_members_as_percent_of_their_mean_size": 17.1}, "ωB97M-V against r²SCAN+rVV10": {"on_each_member's_sign": {"agree": 5, "disagree": 0}, "on_each_pair's_order": {"agree": 9, "disagree": 0, "too_close_to_tell": 1}, "mean_difference": 0.248, "mean_absolute_difference_as_percent_of_the_mean_size": 15.1, "mean_absolute_difference_in_changes_between_members_as_percent_of_their_mean_size": 29.9}}}]}